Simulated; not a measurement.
{"formula": "LaMn6As4", "space_group": "P-6m2", "property": "Bader charges", "method": {"name": "r²SCAN, with Bader's analysis of the density", "program": "our DFT code", "known_error": "In our tests on over 100 crystals, our DFT code's and VASP's mean charges of an element differed by 0.01 e in the median, and by about 0.3 e at most, in perchlorates, where our DFT code's match a calculation with all the electrons."}, "notes": ["Sites are numbered by element in the order of the structure's list, and are given only where an element's atoms differ by 0.05 e or more.", "A Bader charge is not an oxidation state: in a salt it's usually smaller, and in an alloy it also counts how the atoms share the space.", "Our own script averages the atoms' charges, and gives any maximum of the density on a bond between two like atoms of a non-metal or metalloid to those atoms.", "Electrons between the atoms, as in an electride, count as an atom's unless the density has a maximum there.", "The remaining notes are on the crystal's structure and ground state.", "r²SCAN can give a metal moments that are too large, or that the real one lacks, and can choose the wrong order.", "r²SCAN's large moments on Mn made several metals' volumes over 5% too large in our tests."], "caution": "The crystal's structure or ground state is in some doubt; see the notes after the results.", "structure": {"cell": {"a": 7.537, "c": 3.919}, "sites": [["La", "1a", 0, 0, 0], ["Mn", "3j", 0.5378, 0.4622, 0], ["Mn", "3k", 0.2071, 0.7929, 0.5], ["As", "1c", "1/3", "2/3", 0], ["As", "3k", 0.8195, 0.1805, 0.5]], "relaxed_in": "r²SCAN", "starting_structure": "a guess, made by putting other elements into a known structure and scaling its cell"}, "values": {"mean_charges_e": {"La": 1.49, "Mn": 0.66, "As": -1.36}, "charges_of_unlike_sites_e": {"Mn1": 0.75, "Mn2": 0.56, "As1": -1.45, "As2": -1.33}, "mean_basin_volumes_Å3": {"La": 20.9, "Mn": 13.2, "As": 23.1}}, "ground_state": {"method": "r²SCAN", "program": "our DFT code", "energy_above_hull_meV_per_atom": 94, "magnetic_order": "ferrimagnetic"}, "notes_on_the_results": {"notes": ["The remaining notes are on the crystal's structure and ground state.", "A non-collinear magnetic order, of which none was calculated, is likely to be lower.", "In its magnetic order, a distortion strains the crystal by up to 0.4% and shifts atoms by up to 0.03 Å, which is averaged out in the structure that is given."]}, "run_times": {"this_property": ["Our DFT code, r²SCAN single point with Bader charges (11 atoms, 480 k-points, spin-polarised): 74 s on 16 vCPUs (AMD EPYC)."]}}